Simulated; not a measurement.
{"formula": "Fr2GeS4", "space_group": "C2/m", "property": "Bader charges", "method": {"name": "r²SCAN+rVV10, with Bader's analysis of the density", "program": "our DFT code", "known_error": "In our tests on over 100 crystals, our DFT code's and VASP's mean charges of an element differed by 0.01 e in the median, and by about 0.3 e at most, in perchlorates, where our DFT code's match a calculation with all the electrons."}, "notes": ["Sites are numbered by element in the order of the structure's list, and are given only where an element's atoms differ by 0.05 e or more.", "A Bader charge is not an oxidation state: in a salt it's usually smaller, and in an alloy it also counts how the atoms share the space.", "Our own script averages the atoms' charges, and gives any maximum of the density on a bond between two like atoms of a non-metal or metalloid to those atoms.", "The values leave out spin–orbit coupling.", "The remaining notes are on the crystal's structure and ground state.", "Rough estimates, from structures that learned potentials relaxed, put some other structures of this formula higher, and DFT didn't calculate them.", "Nearly all the compounds of Fr from which the hull is built are copies of like elements' compounds, so a missing competing phase is likelier than usual.", "The gap in r²SCAN+rVV10 is typically 20 to 30% too narrow, by our tests."], "structure": {"cell": {"a": 14.867, "b": 7.426, "c": 9.912, "beta": 122.24}, "sites": [["Fr", "4i", 0.0833, 0, 0.3507], ["Fr", "4i", 0.3358, 0, 0.2153], ["Ge", "4i", 0.3446, 0, 0.8006], ["S", "4i", 0.1896, 0, 0.7698], ["S", "4i", 0.3744, 0, 0.6117], ["S", "8j", 0.0784, 0.2586, 0.0298]], "relaxed_in": "r²SCAN+rVV10", "starting_structure": "a guess, made by putting other elements into another crystal's structure, with its cell estimated from like compounds, by learned potentials and a fit to DFT's volumes"}, "values": {"mean_charges_e": {"Fr": 0.83, "Ge": 1.39, "S": -0.76}, "charges_of_unlike_sites_e": {"S1": -1.03, "S2": -1.02, "S3": -0.5}, "mean_basin_volumes_Å3": {"Fr": 42.9, "Ge": 13.3, "S": 32.5}}, "ground_state": {"method": "r²SCAN+rVV10", "program": "our DFT code", "energy_above_hull_meV_per_atom": 0, "magnetic_order": "none"}, "run_times": {"this_property": ["Our DFT code, r²SCAN+rVV10 single point with Bader charges (14 atoms, 96 k-points): 40 s on 16 vCPUs (Intel Xeon)."]}}